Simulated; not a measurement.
{"series": "Wet etching by HF₂⁻, with 4 further water molecules: Si(SiH₃)–SiH₃, with H or OH on the centre", "what_changes": "the number of OH groups on the centre", "about": "These values are gathered from the members' own records, and the series may have further members that aren't given here. A pair of members is compared in the methods that have both. The methods disagree on it if two put it in opposite orders, each by more than any stated margin, and it's otherwise too close to tell if one is within that margin. Signs are counted likewise. A percentage is null where the mean size is within the margin. Agreement between methods doesn't show that they're right.", "quantities": [{"quantity": "the free-energy barrier at 25 °C, in kJ/mol, as the largest rise from the separate reactants, their complex or an intermediate", "methods_and_checks": ["Each cluster is a free molecule, whose name gives the bond that breaks after a dash, or as atoms 1 and 2 of its SMILES, and one step's rate isn't a film's etch rate. The functionals' values are def2-TZVPD single points by PySCF 2.15.1, in SMD water unless another continuum is named, on B3LYP-D4's structures, which a learned potential proposed, and with B3LYP-D4's vibrations. Any CCSD(T) is Psi4 1.11's DLPNO, with MP2's correction to the basis limit and ωB97M-V's solvation. The separate reactants are the cluster alone, and the etchant with its waters, each at 1 mol/L but for water, which is pure. Every method's barrier is along the path whose top is the lowest found by ωB97M-V, though it may start from a minimum beside that path, and every method's highest free energy is on that same path, which needn't be the lowest by the other methods. These calculations missed their check against measurements. ωB97M-V's barriers are 13 kJ/mol (17%) off on average for molecules in water, and order 49 of 53 clearly different pairs rightly, but its differences are about as far off as the measured ones are large. Against films' etch rates it's 27 kJ/mol (30%) off for Si, Ge and their compounds, and 44 (54%) too low for metals' oxides. It orders only 24 of 35 clear pairs of films rightly, and wrongly makes nitride faster than silica in dilute HF, and Ge slower than Si in H₂O₂."], "members": [{"member": "SiH₂(SiH₃)–SiH₃", "note": "Associative.", "ωB97M-V": 112.7, "PBE0-D3(BJ)": 115.4, "r²SCAN-D4": 105.2, "LC-ωPBE-D3(BJ)": 126.0, "CCSD(T)": 131.9, "ωB97M-V in C-PCM": 112.4}, {"member": "Si(SiH₃)(OH)₂–SiH₃", "note": "Associative.", "ωB97M-V": 56.1, "PBE0-D3(BJ)": 54.6, "r²SCAN-D4": 49.3, "LC-ωPBE-D3(BJ)": 76.6, "ωB97M-V in C-PCM": 46.3}], "agreement": {"margin": 4.0, "all methods": {"on_each_member's_sign": {"agree": 2, "disagree": 0}, "on_each_pair's_order": {"agree": 1, "disagree": 0}}, "PBE0-D3(BJ) against ωB97M-V": {"on_each_member's_sign": {"agree": 2, "disagree": 0}, "on_each_pair's_order": {"agree": 1, "disagree": 0}, "mean_difference": 0.6, "mean_absolute_difference_as_percent_of_the_mean_size": 2.5, "mean_absolute_difference_in_changes_between_members_as_percent_of_their_mean_size": 7.4}, "r²SCAN-D4 against ωB97M-V": {"on_each_member's_sign": {"agree": 2, "disagree": 0}, "on_each_pair's_order": {"agree": 1, "disagree": 0}, "mean_difference": -7.15, "mean_absolute_difference_as_percent_of_the_mean_size": 8.5, "mean_absolute_difference_in_changes_between_members_as_percent_of_their_mean_size": 1.2}, "LC-ωPBE-D3(BJ) against ωB97M-V": {"on_each_member's_sign": {"agree": 2, "disagree": 0}, "on_each_pair's_order": {"agree": 1, "disagree": 0}, "mean_difference": 16.9, "mean_absolute_difference_as_percent_of_the_mean_size": 20.0, "mean_absolute_difference_in_changes_between_members_as_percent_of_their_mean_size": 12.7}, "ωB97M-V in C-PCM against ωB97M-V": {"on_each_member's_sign": {"agree": 2, "disagree": 0}, "on_each_pair's_order": {"agree": 1, "disagree": 0}, "mean_difference": -5.05, "mean_absolute_difference_as_percent_of_the_mean_size": 6.0, "mean_absolute_difference_in_changes_between_members_as_percent_of_their_mean_size": 16.8}}}, {"quantity": "the path's highest free energy above the separate reactants at 25 °C, in kJ/mol", "methods_and_checks": ["Each cluster is a free molecule, whose name gives the bond that breaks after a dash, or as atoms 1 and 2 of its SMILES, and one step's rate isn't a film's etch rate. The functionals' values are def2-TZVPD single points by PySCF 2.15.1, in SMD water unless another continuum is named, on B3LYP-D4's structures, which a learned potential proposed, and with B3LYP-D4's vibrations. Any CCSD(T) is Psi4 1.11's DLPNO, with MP2's correction to the basis limit and ωB97M-V's solvation. The separate reactants are the cluster alone, and the etchant with its waters, each at 1 mol/L but for water, which is pure. Every method's barrier is along the path whose top is the lowest found by ωB97M-V, though it may start from a minimum beside that path, and every method's highest free energy is on that same path, which needn't be the lowest by the other methods. These calculations missed their check against measurements. ωB97M-V's barriers are 13 kJ/mol (17%) off on average for molecules in water, and order 49 of 53 clearly different pairs rightly, but its differences are about as far off as the measured ones are large. Against films' etch rates it's 27 kJ/mol (30%) off for Si, Ge and their compounds, and 44 (54%) too low for metals' oxides. It orders only 24 of 35 clear pairs of films rightly, and wrongly makes nitride faster than silica in dilute HF, and Ge slower than Si in H₂O₂."], "members": [{"member": "SiH₂(SiH₃)–SiH₃", "ωB97M-V": 112.7, "PBE0-D3(BJ)": 115.4, "r²SCAN-D4": 105.2, "LC-ωPBE-D3(BJ)": 126.0, "CCSD(T)": 131.9, "ωB97M-V in C-PCM": 112.4}, {"member": "Si(SiH₃)(OH)₂–SiH₃", "ωB97M-V": 56.1, "PBE0-D3(BJ)": 54.6, "r²SCAN-D4": 49.3, "LC-ωPBE-D3(BJ)": 76.6, "ωB97M-V in C-PCM": 46.3}], "agreement": {"margin": 4.0, "all methods": {"on_each_member's_sign": {"agree": 2, "disagree": 0}, "on_each_pair's_order": {"agree": 1, "disagree": 0}}, "PBE0-D3(BJ) against ωB97M-V": {"on_each_member's_sign": {"agree": 2, "disagree": 0}, "on_each_pair's_order": {"agree": 1, "disagree": 0}, "mean_difference": 0.6, "mean_absolute_difference_as_percent_of_the_mean_size": 2.5, "mean_absolute_difference_in_changes_between_members_as_percent_of_their_mean_size": 7.4}, "r²SCAN-D4 against ωB97M-V": {"on_each_member's_sign": {"agree": 2, "disagree": 0}, "on_each_pair's_order": {"agree": 1, "disagree": 0}, "mean_difference": -7.15, "mean_absolute_difference_as_percent_of_the_mean_size": 8.5, "mean_absolute_difference_in_changes_between_members_as_percent_of_their_mean_size": 1.2}, "LC-ωPBE-D3(BJ) against ωB97M-V": {"on_each_member's_sign": {"agree": 2, "disagree": 0}, "on_each_pair's_order": {"agree": 1, "disagree": 0}, "mean_difference": 16.9, "mean_absolute_difference_as_percent_of_the_mean_size": 20.0, "mean_absolute_difference_in_changes_between_members_as_percent_of_their_mean_size": 12.7}, "ωB97M-V in C-PCM against ωB97M-V": {"on_each_member's_sign": {"agree": 2, "disagree": 0}, "on_each_pair's_order": {"agree": 1, "disagree": 0}, "mean_difference": -5.05, "mean_absolute_difference_as_percent_of_the_mean_size": 6.0, "mean_absolute_difference_in_changes_between_members_as_percent_of_their_mean_size": 16.8}}}]}